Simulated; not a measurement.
{"formula": "Ra4ScWReO12", "space_group": "R3m", "property": "Bader charges", "method": {"name": "r²SCAN, with Bader's analysis of the density", "program": "our DFT code", "known_error": "In our tests on over 100 crystals, our DFT code's and VASP's mean charges of an element differed by 0.01 e in the median, and by about 0.3 e at most, in perchlorates, where our DFT code's match a calculation with all the electrons."}, "notes": ["Sites are numbered by element in the order of the structure's list, and are given only where an element's atoms differ by 0.05 e or more.", "A Bader charge is not an oxidation state: in a salt it's usually smaller, and in an alloy it also counts how the atoms share the space.", "Our own script averages the atoms' charges, and gives any maximum of the density on a bond between two like atoms of a non-metal or metalloid to those atoms.", "The values leave out spin–orbit coupling.", "The remaining notes are on the crystal's structure and ground state.", "Nearly all the compounds of Ra from which the hull is built are copies of like elements' compounds, so a missing competing phase is likelier than usual.", "The gap in r²SCAN is typically 20 to 30% too narrow, by our tests.", "With spin–orbit coupling a gap in r²SCAN is usually too narrow, so it needn't be nearer the real one than the gap without."], "structure": {"cell": {"a": 5.858, "c": 28.499}, "sites": [["Ra", "3a", 0, 0, 0], ["Ra", "3a", 0, 0, 0.1566], ["Ra", "3a", 0, 0, 0.4209], ["Ra", "3a", 0, 0, 0.582], ["Sc", "3a", 0, 0, 0.2927], ["W", "3a", 0, 0, 0.7105], ["Re", "3a", 0, 0, 0.8716], ["O", "9b", 0.1557, 0.8443, 0.7431], ["O", "9b", 0.1557, 0.8443, 0.913], ["O", "9b", 0.1728, 0.8272, 0.3322], ["O", "9b", 0.1813, 0.8187, 0.5046]], "relaxed_in": "r²SCAN", "starting_structure": "a guess, made by putting other elements into another crystal's structure, with its cell estimated from like compounds, by learned potentials and a fit to DFT's volumes"}, "values": {"mean_charges_e": {"Ra": 1.66, "Sc": 2.1, "W": 3.07, "Re": 3.06, "O": -1.24}, "charges_of_unlike_sites_e": {"Ra1": 1.63, "Ra2": 1.69, "Ra3": 1.67, "Ra4": 1.65, "O1": -1.2, "O2": -1.28, "O3": -1.37, "O4": -1.1}, "mean_basin_volumes_Å3": {"Ra": 24.4, "Sc": 8.6, "W": 8.8, "Re": 8.6, "O": 13.2}}, "ground_state": {"method": "r²SCAN", "program": "our DFT code", "energy_above_hull_meV_per_atom": 0, "magnetic_order": "none"}, "run_times": {"this_property": ["Our DFT code, r²SCAN single point with Bader charges (19 atoms, 196 k-points): 83 s on 4 vCPUs (Intel Xeon)."]}}